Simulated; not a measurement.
{"material": "I4₁/amd HfSiO₄(101) on F-43m ScPdSb(110)", "family": "junctions of semiconductors and insulators", "design": {"substrate": "ScPdSb", "film": "HfSiO4", "fit": 1}, "method": "One abrupt interface between two stoichiometric slabs in vacuum, at 0 K, with the film strained to the substrate. Indices are on the axes of each space group's standard setting. Each crystal was relaxed beforehand in r²SCAN+rVV10 in VASP. The learned potential PET-MAD ranked its faces and endings, and with D3 chose the arrangement, and but for magnetic metals and some other magnets set the film's thinning and inner displacements and each slab's far face, which DFT holds as they are. r²SCAN+rVV10 in our DFT code (PAW, 480 eV, dipole correction) relaxed up to 6 Å on each side of the interface, and the same atoms of each slab alone, for up to three pairs of endings. The values are those of the pair with the highest work of separation less the cost of its two cuts, which is the potential's less what the bare slabs gain in DFT. Band edges are those of the unstrained bulk crystals in HSE06, plus any spin–orbit shift from r²SCAN in VASP, lined up by the atoms' potentials in each slab's middle, and followed to the interface along any field there.", "check_against_measurements": {"summary": "The valence offsets were compared with published measurements on 103 pairs, whatever face was measured, and the conduction offsets on 40, many of them derived from measured gaps. They were 0.91 and 0.93 eV off (root mean square). Half of the valence offsets were within 0.38 eV, but 19 missed by over 1 eV, and the worst by 3.9 eV. Sorted afterwards, those with a face that is said to be made neutral by a partly filled plane, or with a warning of a field, did no better than predicting no change, and those with a gap of over 6 eV were about 1.2 eV off. The work and the dipole are unchecked. About a fifth of the library was added after this comparison: most of its magnets, ordered alloys and semimetals, every crystal of over 24 atoms, and those with Pr, Nd or a noble gas.", "properties": {"valence offset": {"bar": "missed, with a mean error in a change of 0.92 eV, against a bar of 0.35 and 1.76 for predicting no change", "least_change_taken_as_resolved": "0.95 eV"}, "conduction offset": {"bar": "missed, with a mean error in a change of 0.70 eV, against a bar of 0.35 and 1.42 for predicting no change", "least_change_taken_as_resolved": "0.95 eV"}}}, "known_limit": "Our DFT code often warns that a k-mesh, which is shifted off Γ, lacks the crystal's symmetry. For 107 bulk crystals with that warning, the HSE06 gaps were within 0.1 eV of VASP's. Its effect on the slabs is untested.", "warnings": ["Nothing tests how far the two crystals would react in time, or whether this interface could be grown. Other faces, endings or oxygen contents can give very different values."], "substrate": {"formula": "ScPdSb", "space_group": "F-43m", "lattice_lengths_A": [6.328, 6.328, 6.328], "face": "(110)", "cells_in_the_ending": 1, "outer_planes_before_relaxing": "ScPdSb, ScPdSb at 2.2 Å", "on_the_relaxed_bare_face": "each element's outermost atom lies at a depth of 0.0 Å for Sb, 0.3 Å for Sc and 0.3 Å for Pd", "hse06_gap_eV": 0.4, "r2scan_rvv10_gap_without_spin_orbit_coupling_eV": 0.33, "spin_orbit_coupling_included": true, "bare_ionisation_energy_eV": 3.99, "bare_electron_affinity_eV": 3.59}, "film": {"formula": "HfSiO4", "space_group": "I4_1/amd", "lattice_lengths_A": [6.557, 6.557, 5.963], "face": "(101)", "cells_in_the_ending": 1, "outer_planes_before_relaxing": "Hf, O₃ at 0.4 Å, SiO at 1.1 Å, SiO at 2.2 Å", "on_the_relaxed_bare_face": "each element's outermost atom lies at a depth of 0.0 Å for O, 0.3 Å for Hf and 0.8 Å for Si", "note": "The lattice lengths are the unstrained crystal's, and the bare levels the strained film's.", "hse06_gap_eV": 7.29, "r2scan_rvv10_gap_without_spin_orbit_coupling_eV": 6.06, "spin_orbit_coupling_included": true, "bare_ionisation_energy_eV": 7.53, "bare_electron_affinity_eV": 0.24}, "fit": "2 cells of HfSiO₄(101) on 2 of ScPdSb(110), with [010] along [001], in 56.6 Å² and 180 atoms; the film is strained by +1.0% and −3.5% in the plane and +0.7% along its normal", "values": {"valence_offset_eV": -5.16, "conduction_offset_eV": 1.73, "work_of_separation_J_per_m2": 1.39, "shortest_distance_across_A": 2.11, "interface_dipole_eV": -1.62, "alignment": "straddling (type I), with the lower conduction edge in ScPdSb and the higher valence edge in ScPdSb"}, "standard_errors": {}, "definitions": {"valence_offset_eV": "The film's valence edge less the substrate's.", "conduction_offset_eV": "The film's conduction edge less the substrate's.", "work_of_separation_J_per_m2": "The energy to part the interface into two relaxed slabs, with the film still strained.", "shortest_distance_across_A": "The shortest distance between an atom of the substrate and one of the film.", "interface_dipole_eV": "How far joining raises the film's levels against the substrate's, from where a common vacuum level puts them."}, "search": ["the learned potential PET-MAD, with D3's dispersion, relaxed 32 placings, and has a work of separation of 1.50 J/m² for this one", "ScPdSb ends, before relaxing and in one cell of its face, in ScPdSb, ScPdSb at 2.2 Å", "HfSiO₄ ends, before relaxing and in one cell of its face, in Hf, O₃ at 0.4 Å, SiO at 1.1 Å, SiO at 2.2 Å"], "other_endings": [], "bonding": "shortest distance across 2.11 Å (O–Sc, the film's atom first); contacts within 1.17 times their covalent radii and 0.7 Å of both atoms' shortest: O–Sc 7.1 per nm² at 2.11–2.34 Å, O–Pd 1.8 per nm² at 2.34 Å, Hf–Pd 3.5 per nm² at 2.74–2.79 Å, Hf–Sb 1.8 per nm² at 2.98 Å, Hf–Sc 1.8 per nm² at 3.04 Å", "structure": {"cell_A": [[0.0, 6.328, 0.0], [-8.949, 0.0, 0.0], [0.0, 0.0, 57.6]], "symbols": "Sc Pd Sb Sc Pd Sb Sc Pd Sb Sc Pd Sb Sc Pd Sb Sc Pd Sb Sc Pd Sb Sc Pd Sb Sc Pd Sb Sc Pd Sb Sc Pd Sb Sc Pd Sb Sc Pd Sb Sc Pd Sb Sc Pd Sb Sc Pd Sb Sc Pd Sb Sc Pd Sb Sc Pd Sb Sc Pd Sb Hf O O O O Si Si O O O O Hf Hf O O O O Si Si O O O O Hf Hf O O O O Si Si O O O O Hf Hf O O O O Si Si O O O O Hf Hf O O O O Si Si O O O O Hf Hf O O O O Si Si O O O O Hf Hf O O O O Si Si O O O O Hf Hf O O O O Si Si O O O O Hf Hf O O O O Si Si O O O O Hf Hf O O O O Si Si O O O O Hf", "substrate_atoms": 60, "positions_from_the_learned_potential_A": [[-2.23, 3.11, 7.39], [-4.47, 1.5, 7.37], [-2.23, 6.23, 7.11], [-4.47, 6.32, 9.47], [-2.24, 4.74, 9.53], [-4.47, 3.17, 9.49], [-2.24, 3.16, 11.73], [-4.47, 1.58, 11.73], [-2.24, 0.0, 11.73], [-4.47, 0.0, 13.97], [-2.24, 4.75, 13.97], [-4.47, 3.16, 13.97], [-2.24, 3.16, 16.21], [-4.47, 1.58, 16.21], [-2.24, 0.0, 16.21], [-4.47, 0.0, 18.45], [-2.24, 4.75, 18.45], [-4.47, 3.16, 18.45], [-2.24, 3.16, 20.68], [-4.47, 1.58, 20.68], [-2.24, 0.0, 20.68], [-4.48, 6.31, 22.89], [-2.23, 4.75, 22.9], [-4.49, 3.18, 22.87], [-2.25, 3.13, 25.09], [-4.49, 1.58, 25.03], [-2.21, 0.03, 25.15], [-4.36, 0.0, 27.24], [-2.28, 4.58, 27.18], [-4.61, 3.13, 27.26], [-6.71, 3.11, 7.39], [-8.94, 1.5, 7.37], [-6.7, 6.23, 7.11], [-8.95, 6.32, 9.47], [-6.71, 4.74, 9.53], [-8.95, 3.17, 9.49], [-6.71, 3.16, 11.73], [0.0, 1.58, 11.73], [-6.71, 0.0, 11.73], [-8.95, 0.0, 13.97], [-6.71, 4.75, 13.97], [0.0, 3.16, 13.97], [-6.71, 3.16, 16.21], [0.0, 1.58, 16.21], [-6.71, 0.0, 16.21], [0.0, 0.0, 18.45], [-6.71, 4.75, 18.45], [-8.95, 3.16, 18.45], [-6.71, 3.16, 20.68], [-8.95, 1.58, 20.68], [-6.71, 0.0, 20.68], [-0.0, 0.0, 22.95], [-6.73, 4.76, 22.93], [-8.94, 3.15, 22.92], [-6.73, 3.22, 25.17], [-0.02, 1.56, 25.18], [-6.74, 0.04, 25.2], [-0.46, 0.33, 28.23], [-6.79, 5.11, 27.52], [-8.84, 3.24, 27.29], [-7.43, 3.59, 50.24], [-7.13, 1.67, 50.48], [-7.12, 5.51, 50.49], [-5.37, 3.59, 49.96], [-0.4, 3.59, 49.59], [-2.06, 3.59, 49.68], [-5.47, 3.59, 48.39], [-7.12, 3.6, 48.23], [-2.25, 3.58, 48.01], [-4.78, 2.41, 47.56], [-4.76, 4.77, 47.56], [-0.06, 3.59, 47.25], [-3.47, 3.59, 46.22], [-7.67, 4.77, 45.84], [-7.66, 2.4, 45.84], [-1.26, 3.59, 45.58], [-5.31, 3.61, 45.07], [-6.92, 3.59, 45.04], [-1.47, 3.59, 43.98], [-3.08, 3.57, 43.95], [-7.13, 3.58, 43.44], [-5.23, 5.58, 43.13], [-5.21, 1.61, 43.15], [-4.89, 3.59, 42.83], [-8.39, 3.59, 41.75], [-3.58, 4.76, 41.44], [-3.6, 2.41, 41.42], [-6.16, 3.59, 41.14], [-1.26, 3.61, 40.63], [-2.87, 3.59, 40.6], [-6.37, 3.59, 39.54], [-7.98, 3.57, 39.51], [-3.08, 3.58, 39.0], [-5.66, 2.41, 38.69], [-5.63, 4.77, 38.71], [-0.84, 3.59, 38.39], [-4.34, 3.59, 37.3], [-8.48, 4.76, 37.0], [-8.49, 2.41, 36.98], [-2.1, 3.59, 36.7], [-6.15, 3.61, 36.19], [-7.77, 3.59, 36.16], [-2.32, 3.59, 35.09], [-3.93, 3.57, 35.06], [-7.96, 3.6, 34.56], [-6.04, 5.59, 34.28], [-6.07, 1.6, 34.26], [-5.75, 3.59, 33.95], [-0.24, 3.61, 32.88], [-4.46, 4.76, 32.51], [-4.52, 2.39, 32.51], [-7.01, 3.71, 32.24], [-2.08, 3.52, 31.87], [-3.7, 3.56, 31.73], [-7.19, 3.65, 30.61], [-8.83, 3.54, 30.65], [-3.74, 3.53, 30.14], [-6.43, 2.43, 29.97], [-6.66, 4.91, 29.77], [-1.72, 3.44, 29.71], [-2.95, 0.43, 50.24], [-2.65, 4.84, 50.48], [-2.65, 2.35, 50.49], [-0.89, 0.42, 49.96], [-4.87, 0.43, 49.59], [-6.53, 0.43, 49.68], [-1.0, 0.43, 48.39], [-2.65, 0.43, 48.23], [-6.72, 0.42, 48.01], [-0.3, 5.57, 47.56], [-0.29, 1.61, 47.56], [-4.54, 0.42, 47.25], [-7.95, 0.42, 46.22], [-3.2, 1.6, 45.84], [-3.19, 5.57, 45.84], [-5.73, 0.42, 45.58], [-0.83, 0.45, 45.07], [-2.44, 0.42, 45.04], [-5.94, 0.43, 43.98], [-7.56, 0.41, 43.95], [-2.65, 0.42, 43.44], [-0.76, 2.41, 43.13], [-0.73, 4.77, 43.15], [-0.42, 0.43, 42.83], [-3.92, 0.42, 41.75], [-8.06, 1.6, 41.44], [-8.07, 5.57, 41.42], [-1.68, 0.42, 41.14], [-5.73, 0.45, 40.63], [-7.34, 0.42, 40.6], [-1.89, 0.43, 39.54], [-3.5, 0.41, 39.51], [-7.55, 0.42, 39.0], [-1.18, 5.58, 38.69], [-1.16, 1.61, 38.71], [-5.31, 0.43, 38.39], [-8.82, 0.42, 37.3], [-4.01, 1.6, 37.0], [-4.02, 5.57, 36.98], [-6.58, 0.42, 36.7], [-1.68, 0.45, 36.19], [-3.29, 0.42, 36.16], [-6.79, 0.43, 35.09], [-8.4, 0.41, 35.06], [-3.44, 0.43, 34.52], [-1.57, 2.41, 34.27], [-1.59, 4.78, 34.26], [-1.2, 0.43, 33.99], [-4.74, 0.41, 32.94], [-8.9, 1.6, 32.56], [-0.07, 5.61, 32.45], [-2.87, 0.43, 31.77], [-6.55, 0.38, 31.76], [-8.2, 0.45, 31.67], [-2.77, 0.31, 30.16], [-4.25, 0.22, 29.47], [-8.41, 0.56, 30.07], [-1.8, 5.47, 29.55], [-1.96, 1.47, 29.34], [-6.27, 0.55, 29.62]], "relaxed_positions_A": [[-2.23, 3.11, 7.39], [-4.47, 1.5, 7.37], [-2.23, 6.23, 7.11], [-4.47, 6.32, 9.47], [-2.24, 4.74, 9.53], [-4.47, 3.17, 9.49], [-2.24, 3.16, 11.73], [-4.47, 1.58, 11.73], [-2.24, 0.0, 11.73], [-4.47, 0.0, 13.97], [-2.24, 4.75, 13.97], [-4.47, 3.16, 13.97], [-2.24, 3.16, 16.21], [-4.47, 1.58, 16.21], [-2.24, 0.0, 16.21], [-4.47, 0.0, 18.45], [-2.24, 4.75, 18.45], [-4.47, 3.16, 18.45], [-2.24, 3.16, 20.68], [-4.47, 1.58, 20.68], [-2.24, 0.0, 20.68], [-4.48, 6.3, 22.9], [-2.23, 4.75, 22.9], [-4.49, 3.18, 22.88], [-2.27, 3.14, 25.1], [-4.49, 1.55, 25.03], [-2.19, 0.02, 25.15], [-4.32, 0.04, 27.25], [-2.28, 4.6, 27.2], [-4.6, 3.11, 27.28], [-6.71, 3.11, 7.39], [-8.94, 1.5, 7.37], [-6.7, 6.23, 7.11], [-8.95, 6.32, 9.47], [-6.71, 4.74, 9.53], [-8.95, 3.17, 9.49], [-6.71, 3.16, 11.73], [0.0, 1.58, 11.73], [-6.71, 0.0, 11.73], [-8.95, 0.0, 13.97], [-6.71, 4.75, 13.97], [0.0, 3.16, 13.97], [-6.71, 3.16, 16.21], [0.0, 1.58, 16.21], [-6.71, 0.0, 16.21], [0.0, 0.0, 18.45], [-6.71, 4.75, 18.45], [-8.95, 3.16, 18.45], [-6.71, 3.16, 20.68], [-8.95, 1.58, 20.68], [-6.71, 0.0, 20.68], [0.0, 0.0, 22.94], [-6.72, 4.77, 22.95], [-8.94, 3.16, 22.92], [-6.71, 3.2, 25.17], [-0.01, 1.59, 25.15], [-6.76, 0.05, 25.23], [-0.45, 0.3, 28.22], [-6.71, 5.04, 27.51], [-8.84, 3.24, 27.3], [-7.44, 3.56, 50.22], [-7.14, 1.64, 50.46], [-7.14, 5.48, 50.47], [-5.38, 3.56, 49.94], [-0.41, 3.56, 49.57], [-2.07, 3.56, 49.66], [-5.49, 3.56, 48.38], [-7.14, 3.57, 48.21], [-2.26, 3.55, 47.99], [-4.79, 2.38, 47.54], [-4.78, 4.74, 47.54], [-0.08, 3.56, 47.23], [-3.49, 3.56, 46.2], [-7.69, 4.74, 45.82], [-7.68, 2.37, 45.82], [-1.27, 3.56, 45.56], [-5.32, 3.58, 45.05], [-6.93, 3.56, 45.02], [-1.48, 3.56, 43.96], [-3.1, 3.54, 43.93], [-7.14, 3.55, 43.42], [-5.25, 5.55, 43.11], [-5.22, 1.58, 43.13], [-4.91, 3.56, 42.81], [-8.41, 3.56, 41.73], [-3.6, 4.73, 41.42], [-3.61, 2.38, 41.41], [-6.17, 3.56, 41.12], [-1.27, 3.58, 40.61], [-2.88, 3.56, 40.58], [-6.38, 3.56, 39.52], [-7.99, 3.54, 39.49], [-3.09, 3.55, 38.98], [-5.67, 2.38, 38.67], [-5.65, 4.74, 38.69], [-0.85, 3.56, 38.37], [-4.36, 3.56, 37.28], [-8.5, 4.73, 36.98], [-8.51, 2.38, 36.96], [-2.12, 3.56, 36.68], [-6.17, 3.58, 36.17], [-7.78, 3.56, 36.14], [-2.33, 3.56, 35.08], [-3.94, 3.54, 35.04], [-7.98, 3.57, 34.54], [-6.03, 5.55, 34.29], [-6.06, 1.58, 34.28], [-5.76, 3.56, 33.9], [-0.25, 3.57, 32.85], [-4.47, 4.73, 32.49], [-4.51, 2.36, 32.51], [-7.03, 3.66, 32.26], [-2.08, 3.5, 31.89], [-3.7, 3.53, 31.71], [-7.19, 3.61, 30.62], [-8.83, 3.52, 30.66], [-3.73, 3.5, 30.13], [-6.45, 2.36, 30.01], [-6.61, 4.87, 29.84], [-1.7, 3.42, 29.66], [-2.97, 0.4, 50.22], [-2.67, 4.81, 50.46], [-2.66, 2.32, 50.47], [-0.91, 0.4, 49.94], [-4.89, 0.4, 49.57], [-6.54, 0.4, 49.66], [-1.01, 0.4, 48.38], [-2.66, 0.4, 48.21], [-6.74, 0.39, 47.99], [-0.32, 5.54, 47.54], [-0.3, 1.58, 47.54], [-4.55, 0.39, 47.23], [-7.96, 0.39, 46.2], [-3.21, 1.57, 45.82], [-3.2, 5.54, 45.82], [-5.75, 0.4, 45.56], [-0.85, 0.42, 45.05], [-2.46, 0.39, 45.02], [-5.96, 0.4, 43.96], [-7.57, 0.38, 43.93], [-2.67, 0.39, 43.42], [-0.77, 2.38, 43.11], [-0.75, 4.74, 43.13], [-0.43, 0.4, 42.81], [-3.93, 0.39, 41.73], [-8.07, 1.57, 41.42], [-8.08, 5.54, 41.41], [-1.7, 0.4, 41.12], [-5.74, 0.42, 40.61], [-7.36, 0.39, 40.58], [-1.91, 0.4, 39.52], [-3.52, 0.38, 39.49], [-7.57, 0.39, 38.98], [-1.2, 5.55, 38.67], [-1.17, 1.58, 38.69], [-5.33, 0.4, 38.37], [-8.83, 0.39, 37.28], [-4.02, 1.57, 36.98], [-4.03, 5.54, 36.96], [-6.59, 0.4, 36.68], [-1.69, 0.42, 36.17], [-3.31, 0.39, 36.14], [-6.81, 0.4, 35.08], [-8.42, 0.38, 35.04], [-3.47, 0.4, 34.51], [-1.57, 2.37, 34.28], [-1.59, 4.76, 34.27], [-1.25, 0.4, 33.9], [-4.77, 0.38, 32.91], [-8.91, 1.57, 32.54], [-0.05, 5.58, 32.46], [-2.8, 0.4, 31.86], [-6.55, 0.36, 31.8], [-8.18, 0.41, 31.66], [-2.74, 0.29, 30.23], [-4.24, 0.19, 29.59], [-8.38, 0.48, 30.06], [-1.78, 5.45, 29.63], [-1.95, 1.45, 29.4], [-6.27, 0.5, 29.54]], "largest_force_eV_per_A": 0.02}, "run_times": ["structure search with the learned potential PET-MAD and D3 (180 atoms): 508 s on 16 vCPUs (AMD EPYC).", "r²SCAN+rVV10 potentials and edges of a bulk crystal in our DFT code, 2 runs (3 to 12 atoms): 7 to 10 s each on 16 vCPUs (AMD EPYC, Intel Xeon).", "HSE06 band edges of a bulk crystal in our DFT code, 2 runs (3 to 12 atoms): 9 to 29 s each on 16 vCPUs (AMD EPYC, Intel Xeon).", "r²SCAN+rVV10 relaxation of a slab in our DFT code, 3 runs (60 to 180 atoms): 75 to 1,437 s each on 16 vCPUs (AMD EPYC, Intel Xeon).", "r²SCAN+rVV10 single point of a slab in our DFT code, 3 runs (60 to 180 atoms): 58 to 502 s each on 16 vCPUs (AMD EPYC)."]}